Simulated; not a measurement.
{"subject": "Diffusion of Mg in place of Ni, with one Ni vacancy, along the (110) twin boundary of NiSi (MnP type)", "series": ["Vacancies, alone or with a guest, diffusing along the (110) twin boundary of NiSi (MnP type), in which the moving element changes", "Diffusion of Mg in place of Ni, with one Ni vacancy, along grain boundaries of NiSi (MnP type), in which the boundary changes"], "method": "Plane-wave PAW r²SCAN, at a cutoff of 480 eV, with no spin–orbit coupling, zero-point energy, tunnelling or entropy. The periodic cell has 144 sites and one defect, 8.3 Å from its images. Its size is fixed, as are the atoms at its second boundary, 12.5 Å away. The perfect crystal's cell has 96 sites, and meshes that are about as dense. A learned potential proposed the defect's forms and the hops between them, some of several atoms at once, within about 4.5 Å of the boundary. An optimiser of ours then relaxed on r²SCAN's forces the forms that might be lowest, and the forms and saddles of the lowest routes, aiming at 0.03 eV/Å, on 6 k-points and with a Gaussian smearing of 0.25 eV. Those runs had no spin. It passed by those of the host's hops that the potential, corrected by the case's DFT results, put about 0.3 eV or more under their route's top. For some lesser hop it found only a path that stays under the route's top, and no saddle. Hops in which atoms pass from site to site in a ring round the cell, or that take an antisite about half its width from the rest of the defect, were left out. Each relaxed hop was traced from end to end, in steps that move no atom by more than about 1 Å, so a short one may have no points but its ends and its top. No frequencies were calculated. Each energy is a single point on 36 k-points, with a search for lower electronic states, extrapolated from a smearing of 0.15 eV. There the program solves a few k-points and interpolates to the rest, and the search's trials take a coarser mesh. The other methods are such single points on r²SCAN's deciding structures, on 36 k-points, scaled to their own volume of NiSi: PBEsol (360 eV, lengths × 0.9978) and RPBE (360 eV, lengths × 1.0162). Lengths, charges and moments are r²SCAN's. A route is a chain of hops that carries Mg on without end, at least partly along the named direction, and its migration barrier is its highest point over that defect's lowest form. A guest and its vacancy or extra atom travel together, within about half the cell's width, so routes on which they part are left out. Of the host's atoms only Ni was sent from site to site, so forms and routes with antisites weren't sought, though any that turned up count. They could raise or lower the barrier. Each migration barrier counts from the lowest state in its own cell, so where the boundary binds the mover it can have a higher one than the crystal and still carry more.", "known_errors": "In random cases without a gap, a second search, twice as hard and on another potential, changed the easiest direction's value by 0.03 eV on average (2% of the mean value), and by over 0.1 eV in 4 of 32, and the other direction's by 0.02 eV on average (1% of the mean value), and by over 0.1 eV in 3 of 32. In tests, mostly of metals' grain boundaries, a new search in a cell of about twice the area changed the easiest direction's value by 0.15 eV on average (8% of the mean value), and by over 0.1 eV in 7 of 12, and the other direction's by 0.13 eV on average (6% of the mean value), and by over 0.1 eV in 3 of 11. One ordered boundary or interface at 0 K isn't a real one, which is more disordered and has many routes. ", "lab_check": "Too few measurements could be compared to pass or fail our migration barriers in conducting compounds. The mean error of r²SCAN was 1.56 eV for 3 loosely measured activation energies of guests in films of TiN (205% of their size, with all of ours too high). Such measurements disagree widely, and a film may have open gaps between its grains.", "clean_boundary": {"method": "r²SCAN", "crystal": "MnP type", "disorientation_deg": 66.63, "energy_J_m2": 0.647, "excess_volume_A": -0.05, "work_of_separation_J_m2": 3.24, "roomiest_hole_radius_A": 1.94, "roomiest_hole_radius_in_the_bulk_A": 1.93, "repeat_in_coincidence_cells": 1, "found_by": "A search of 999 trials on interatomic potentials, ranked by the learned PET-MAD, varied the grains' slide, the boundary's number of atoms and its repeat, at the crystal's composition. r²SCAN relaxed the lowest candidates, and this is the lowest of those that ended soundly, or the simplest that ties with it."}, "doubts": ["Some of these results are doubtful; see the notes after them."], "in_the_perfect_crystal": [{"defect": "Mg in place of Ni, with one Ni vacancy", "searched": {"PET-MAD": {"starts": 44, "forms": 34, "paths": 114}, "r²SCAN": {"forms": 13, "paths": 9, "further_tops_looked_at": 10}}, "forms": [{"form": "A", "Mg": {"neighbours_A": {"Si": [2.46, 2.51, 2.56, 2.57, 2.59, 2.64], "Ni": [2.58, 2.64, 2.67, 2.72]}, "next_atom_beyond_those_A": 3.18, "Voronoi_volume_A3": 13.7, "from_the_nearest_Ni_site_A": 0.1, "Bader_charge_e": 1.59}, "emptiest_Ni_site_before_it_was_emptied": {"neighbours_A": {"Si": [2.26, 2.31, 2.31, 2.36, 2.39, 2.39], "Ni": [2.64, 2.64, 2.69, 2.69]}, "next_atom_beyond_those_A": 3.34, "Voronoi_volume_A3": 11.5}, "nearest_atom_to_that_site_now_A": 1.97, "Mg_to_that_A": 3.87, "over_the_lowest_form_eV": {"r²SCAN": 0.0}}, {"form": "B", "Mg": {"neighbours_A": {"Si": [2.47, 2.49, 2.56, 2.6, 2.64, 2.67], "Ni": [2.6, 2.62, 2.64, 2.8, 3.05]}, "next_atom_beyond_those_A": 3.46, "Voronoi_volume_A3": 13.9, "from_the_nearest_Ni_site_A": 0.18, "Bader_charge_e": 1.59}, "emptiest_Ni_site_before_it_was_emptied": {"neighbours_A": {"Si": [2.26, 2.31, 2.31, 2.36, 2.39, 2.39], "Ni": [2.64, 2.64, 2.69, 2.69]}, "next_atom_beyond_those_A": 3.34, "Voronoi_volume_A3": 11.5}, "nearest_atom_to_that_site_now_A": 1.73, "Mg_to_that_A": 4.13, "over_the_lowest_form_eV": {"r²SCAN": 0.02}}, {"form": "C", "Mg": {"neighbours_A": {"Ni": [2.42, 2.44, 2.48]}, "next_atom_beyond_those_A": 2.81, "Voronoi_volume_A3": 16.2, "from_the_nearest_Ni_site_A": 1.59, "Bader_charge_e": 1.58}, "antisites": ["Mg on Si, 2.3 Å from the empty site", "Si on Ni, 4.2 Å from the empty site"], "element_of_the_empty_site": "Ni", "emptiest_Ni_site_before_it_was_emptied": {"neighbours_A": {"Si": [2.26, 2.31, 2.31, 2.36, 2.39, 2.39], "Ni": [2.64, 2.64, 2.69, 2.69]}, "next_atom_beyond_those_A": 3.34, "Voronoi_volume_A3": 11.5}, "nearest_atom_to_that_site_now_A": 0.05, "Mg_to_that_A": 2.85, "host_atoms_well_off_their_sites": 1, "over_the_lowest_form_eV": {"r²SCAN": 0.09}}, {"form": "D", "Mg": {"neighbours_A": {"Si": [2.45, 2.52, 2.52, 2.57, 2.57, 2.61], "Ni": [2.59, 2.61, 2.61, 2.75]}, "next_atom_beyond_those_A": 3.28, "Voronoi_volume_A3": 13.4, "from_the_nearest_Ni_site_A": 0.19, "Bader_charge_e": 1.59}, "emptiest_Ni_site_before_it_was_emptied": {"neighbours_A": {"Si": [2.26, 2.31, 2.31, 2.36, 2.39, 2.39], "Ni": [2.64, 2.64, 2.69, 2.69]}, "next_atom_beyond_those_A": 3.34, "Voronoi_volume_A3": 11.5}, "nearest_atom_to_that_site_now_A": 2.1, "Mg_to_that_A": 5.57, "over_the_lowest_form_eV": {"r²SCAN": 0.3}}, {"form": "E", "Mg": {"neighbours_A": {"Si": [2.45, 2.52, 2.53, 2.56, 2.57, 2.61], "Ni": [2.58, 2.6, 2.61, 2.75]}, "next_atom_beyond_those_A": 3.28, "Voronoi_volume_A3": 13.4, "from_the_nearest_Ni_site_A": 0.18, "Bader_charge_e": 1.59}, "emptiest_Ni_site_before_it_was_emptied": {"neighbours_A": {"Si": [2.26, 2.31, 2.31, 2.36, 2.39, 2.39], "Ni": [2.64, 2.64, 2.69, 2.69]}, "next_atom_beyond_those_A": 3.34, "Voronoi_volume_A3": 11.5}, "nearest_atom_to_that_site_now_A": 2.07, "Mg_to_that_A": 6.04, "over_the_lowest_form_eV": {"r²SCAN": 0.32}}, {"form": "F", "Mg": {"neighbours_A": {"Ni": [2.45, 2.46, 2.82, 2.88, 2.93], "Si": [2.59, 2.64, 2.7, 2.71, 2.91, 2.98]}, "next_atom_beyond_those_A": 3.23, "Voronoi_volume_A3": 15.3, "from_the_nearest_Ni_site_A": 1.45, "Bader_charge_e": 1.62}, "antisites": ["Si on Ni, 3.3 Å from the empty site"], "atoms_between_sites": ["Mg", "Ni"], "element_of_the_empty_site": "Ni", "emptiest_Ni_site_before_it_was_emptied": {"neighbours_A": {"Si": [2.26, 2.31, 2.31, 2.36, 2.39, 2.39], "Ni": [2.64, 2.64, 2.69, 2.69]}, "next_atom_beyond_those_A": 3.34, "Voronoi_volume_A3": 11.5}, "nearest_atom_to_that_site_now_A": 2.13, "Mg_to_that_A": 4.14, "host_atoms_well_off_their_sites": 2, "over_the_lowest_form_eV": {"r²SCAN": 1.42}}], "main_hops": [{"hop": 1, "between_forms": ["B", "F"], "atoms_that_move_A": [["Ni", 2.02], ["Si", 1.82], ["Mg", 1.61]], "Mg_at_the_top": {"neighbours_A": {"Si": [2.52, 2.52, 2.58, 2.72, 2.75, 2.86], "Ni": [2.55, 2.66, 2.69, 2.91, 3.14]}, "next_atom_beyond_those_A": 3.49, "Voronoi_volume_A3": 15.2, "Bader_charge_e": 1.6}, "top_over_its_two_ends_eV": {"r²SCAN": [2.19, 0.8]}, "top_over_the_lowest_form_eV": {"r²SCAN": 2.22}}, {"hop": 2, "between_forms": ["one that isn't listed", "B"], "atoms_that_move_A": [["Ni", 2.84]], "Ni_at_the_top": {"neighbours_A": {"Si": [2.11, 2.17, 2.21]}, "next_atom_beyond_those_A": 2.5, "Voronoi_volume_A3": 13.4, "Bader_charge_e": -0.56}, "top_over_the_lowest_form_eV": {"r²SCAN": 2.31}}, {"hop": 3, "between_forms": ["E", "one that isn't listed"], "atoms_that_move_A": [["Ni", 2.69]], "Ni_at_the_top": {"neighbours_A": {"Si": [2.18, 2.22, 2.32, 2.34, 2.39], "Ni": [2.67]}, "next_atom_beyond_those_A": 3.07, "Voronoi_volume_A3": 13.7, "Bader_charge_e": -0.58}, "top_over_the_lowest_form_eV": {"r²SCAN": 2.31}}, {"hop": 4, "between_forms": ["D", "one that isn't listed"], "atoms_that_move_A": [["Ni", 2.73]], "Ni_at_the_top": {"neighbours_A": {"Si": [2.14, 2.22, 2.28]}, "next_atom_beyond_those_A": 2.51, "Voronoi_volume_A3": 13.8, "Bader_charge_e": -0.39}, "top_over_the_lowest_form_eV": {"r²SCAN": 2.37}}, {"hop": 5, "between_forms": ["D", "E"], "atoms_that_move_A": [["Ni", 2.75]], "Ni_at_the_top": {"neighbours_A": {"Si": [2.14, 2.22, 2.25]}, "next_atom_beyond_those_A": 2.5, "Voronoi_volume_A3": 13.7, "Bader_charge_e": -0.42}, "top_over_its_two_ends_eV": {"r²SCAN": [2.09, 2.07]}, "top_over_the_lowest_form_eV": {"r²SCAN": 2.39}}], "lowest_route_in_any_direction": {"hops_in_a_repeat": 13, "repeat_A": 6.69, "highest_hop": 5, "migration_barrier_eV": {"r²SCAN": 2.39, "PBEsol": 2.28, "RPBE": 2.08}}}], "at_the_boundary": [{"defect": "Mg in place of Ni, with one Ni vacancy", "searched": {"PET-MAD": {"starts": 148, "forms": 230, "paths": 561}, "r²SCAN": {"forms": 17, "paths": 14, "further_tops_looked_at": 4}}, "forms": [{"form": "A", "Mg": {"height_A": 0.68, "neighbours_A": {"Si": [2.48, 2.61, 2.64, 2.77, 2.79, 3.01], "Ni": [2.48, 2.57, 2.7, 2.94]}, "next_atom_beyond_those_A": 3.11, "Voronoi_volume_A3": 15.1, "from_the_nearest_Ni_site_A": 1.14, "Bader_charge_e": 1.62}, "antisites": ["Si on Ni, 2.3 Å from the empty site"], "atoms_between_sites": ["Mg"], "element_of_the_empty_site": "Si", "emptiest_Ni_site_before_it_was_emptied": {"height_A": 1.3, "neighbours_A": {"Si": [2.31, 2.31, 2.33, 2.34, 2.43, 2.64], "Ni": [2.6, 2.65, 2.67, 2.76, 2.77]}, "next_atom_beyond_those_A": 3.21, "Voronoi_volume_A3": 11.8}, "nearest_atom_to_that_site_now_A": 0.68, "Mg_to_that_A": 3.42, "host_atoms_well_off_their_sites": 1, "over_the_lowest_form_eV": {"r²SCAN": 0.0}}, {"form": "B", "Mg": {"height_A": 0.96, "neighbours_A": {"Ni": [2.44, 2.48, 2.51, 2.66], "Si": [2.67]}, "next_atom_beyond_those_A": 2.97, "Voronoi_volume_A3": 16.5, "from_the_nearest_Ni_site_A": 1.28, "Bader_charge_e": 1.59}, "antisites": ["Si on Ni, 4.0 Å from the empty site"], "atoms_between_sites": ["Mg"], "element_of_the_empty_site": "Ni", "emptiest_Ni_site_before_it_was_emptied": {"height_A": 1.33, "neighbours_A": {"Si": [2.28, 2.29, 2.33, 2.35, 2.4, 2.64], "Ni": [2.62, 2.65, 2.66, 2.66, 2.7]}, "next_atom_beyond_those_A": 3.34, "Voronoi_volume_A3": 11.4}, "nearest_atom_to_that_site_now_A": 0.26, "Mg_to_that_A": 3.08, "host_atoms_well_off_their_sites": 1, "over_the_lowest_form_eV": {"r²SCAN": 0.33}}, {"form": "C", "Mg": {"height_A": 1.31, "neighbours_A": {"Si": [2.51, 2.61, 2.62, 2.66, 2.67, 2.79], "Ni": [2.66, 2.67, 2.67, 2.68, 2.75]}, "next_atom_beyond_those_A": 3.15, "Voronoi_volume_A3": 14.2, "from_the_nearest_Ni_site_A": 0.11, "Bader_charge_e": 1.6}, "emptiest_Ni_site_before_it_was_emptied": {"height_A": 1.33, "neighbours_A": {"Si": [2.28, 2.29, 2.33, 2.35, 2.4, 2.64], "Ni": [2.62, 2.65, 2.66, 2.66, 2.7]}, "next_atom_beyond_those_A": 3.34, "Voronoi_volume_A3": 11.4}, "nearest_atom_to_that_site_now_A": 1.86, "Mg_to_that_A": 4.13, "over_the_lowest_form_eV": {"r²SCAN": 0.54}}, {"form": "D", "Mg": {"height_A": 1.31, "neighbours_A": {"Si": [2.48, 2.51, 2.51, 2.56, 2.64, 2.89], "Ni": [2.57, 2.65, 2.67, 2.69, 2.71]}, "next_atom_beyond_those_A": 3.16, "Voronoi_volume_A3": 13.4, "from_the_nearest_Ni_site_A": 0.16, "Bader_charge_e": 1.6}, "emptiest_Ni_site_before_it_was_emptied": {"height_A": 2.86, "neighbours_A": {"Si": [2.28, 2.28, 2.33, 2.35, 2.37, 2.44], "Ni": [2.62, 2.67, 2.67, 2.7]}, "next_atom_beyond_those_A": 3.27, "Voronoi_volume_A3": 11.5}, "nearest_atom_to_that_site_now_A": 2.15, "Mg_to_that_A": 4.26, "over_the_lowest_form_eV": {"r²SCAN": 0.76}}, {"form": "E", "Mg": {"height_A": 1.29, "neighbours_A": {"Si": [2.5, 2.52, 2.53, 2.62, 2.62, 2.84, 3.12], "Ni": [2.61, 2.63, 2.66, 2.67, 2.76]}, "next_atom_beyond_those_A": 3.41, "Voronoi_volume_A3": 13.5, "from_the_nearest_Ni_site_A": 0.11, "Bader_charge_e": 1.6}, "emptiest_Ni_site_before_it_was_emptied": {"height_A": 0.01, "neighbours_A": {"Si": [2.28, 2.29, 2.3, 2.33, 2.35, 2.4], "Ni": [2.6, 2.62, 2.66, 2.77]}, "next_atom_beyond_those_A": 3.25, "Voronoi_volume_A3": 11.2}, "nearest_atom_to_that_site_now_A": 2.19, "Mg_to_that_A": 3.78, "over_the_lowest_form_eV": {"r²SCAN": 1.1}}], "main_hops": [{"hop": 1, "between_forms": ["B", "E"], "atoms_that_move_A": [["Ni", 2.5], ["Si", 2.33], ["Mg", 1.18]], "Mg_at_the_top": {"height_A": 1.16, "neighbours_A": {"Ni": [2.54, 2.57, 2.67, 2.67, 2.79], "Si": [2.58, 2.65, 2.66, 2.69, 2.72, 3.0, 3.1, 3.11]}, "next_atom_beyond_those_A": 3.59, "Voronoi_volume_A3": 14.2, "Bader_charge_e": 1.62}, "top_over_its_two_ends_eV": {"r²SCAN": [1.63, 0.87]}, "top_over_the_lowest_form_eV": {"r²SCAN": 1.96}}, {"hop": 2, "between_forms": ["one that isn't listed", "D"], "atoms_that_move_A": [["Ni", 1.79], ["Si", 1.67], ["Mg", 0.97], ["Si", 0.88]], "Mg_at_the_top": {"height_A": 1.09, "neighbours_A": {"Ni": [2.44, 2.53, 2.61, 2.63], "Si": [2.52, 2.63, 2.67, 2.73, 2.88, 3.09]}, "next_atom_beyond_those_A": 3.16, "Voronoi_volume_A3": 14.6, "Bader_charge_e": 1.6}, "top_over_the_lowest_form_eV": {"r²SCAN": 2.14}}, {"hop": 3, "between_forms": ["one that isn't listed", "A"], "atoms_that_move_A": [["Ni", 3.2], ["Mg", 0.89]], "Mg_at_the_top": {"height_A": 0.97, "neighbours_A": {"Ni": [2.34, 2.41, 2.49, 2.6, 2.95], "Si": [2.46, 2.69, 2.7, 2.84, 2.85, 2.96]}, "next_atom_beyond_those_A": 3.02, "Voronoi_volume_A3": 13.5, "Bader_charge_e": 1.6}, "top_over_the_lowest_form_eV": {"r²SCAN": 2.16}}, {"hop": 4, "between_forms": ["D", "C"], "atoms_that_move_A": [["Ni", 2.83]], "Ni_at_the_top": {"height_A": 1.69, "neighbours_A": {"Si": [2.13, 2.24, 2.34, 2.34, 2.62], "Ni": [2.51, 2.66]}, "next_atom_beyond_those_A": 2.81, "Voronoi_volume_A3": 12.9, "Bader_charge_e": -0.48}, "top_over_its_two_ends_eV": {"r²SCAN": [1.5, 1.73]}, "top_over_the_lowest_form_eV": {"r²SCAN": 2.26}}], "lowest_route_along_[001]": {"highest_hop": 4, "migration_barrier_eV": {"r²SCAN": 2.26, "PBEsol": 2.15, "RPBE": 1.95}}, "lowest_route_along_[1-10]": {"highest_hop": 4, "migration_barrier_eV": {"r²SCAN": 2.26, "PBEsol": 2.15, "RPBE": 1.95}}}], "result": {"in the perfect crystal": {"migration_barrier_eV": {"r²SCAN": 2.39, "PBEsol": 2.28, "RPBE": 2.08}}, "along [001]": {"migration_barrier_eV": {"r²SCAN": 2.26, "PBEsol": 2.15, "RPBE": 1.95}}, "along [1-10]": {"migration_barrier_eV": {"r²SCAN": 2.26, "PBEsol": 2.15, "RPBE": 1.95}}, "easiest_top_over_the_lowest_state_in_the_perfect_crystal_eV": {"r²SCAN": 0.64, "PBEsol": 0.67, "RPBE": 0.51}, "easiest_direction_less_the_perfect_crystal_eV": {"r²SCAN": -0.13, "PBEsol": -0.13, "RPBE": -0.12}, "with_the_segregation_energy_counted": {"about": "That difference plus the segregation energy is the change in the activation energy of the flux that this defect carries, while it's dilute and in equilibrium with the perfect crystal. A strongly bound one soon fills its sites, and then gains less. Another defect may carry more.", "easiest_direction_less_the_perfect_crystal_eV": {"r²SCAN": -1.75, "PBEsol": -1.61, "RPBE": -1.56}, "agreement": "The methods agree on the sign. In r²SCAN, PBEsol and RPBE that flux has a lower activation energy along the boundary. They span 0.19 eV, or 11% of the largest."}, "log10_rates": {"about": "The common logarithm of (kT/h) exp(−E/kT), per second, with that migration barrier as E. The prefactor is assumed, and entropies and correlation are left out, so it may be off by a few powers of ten. It's for a defect that is already there.", "at_100_C": {"easiest direction": {"r²SCAN": -17.6, "PBEsol": -16.1, "RPBE": -13.4, "spread": 4.2}, "perfect crystal": {"r²SCAN": -19.4, "PBEsol": -17.9, "RPBE": -15.2, "spread": 4.2}}, "at_400_C": {"easiest direction": {"r²SCAN": -3.8, "PBEsol": -2.9, "RPBE": -1.5, "spread": 2.3}, "perfect crystal": {"r²SCAN": -4.7, "PBEsol": -3.9, "RPBE": -2.4, "spread": 2.3}}}}, "structures": {"of": "Mg in place of Ni, with one Ni vacancy, at the boundary, relaxed in r²SCAN", "cell_A": [[5.5689, 6.1081, 0.0], [-5.5689, 6.1081, 0.0], [0.0, 0.0, 25.0817]], "boundary_at_z_A": 12.54, "symbols": "Si Si Si Si Si Si Si Si Si Si Si Si Ni Ni Ni Ni Ni Ni Ni Ni Ni Ni Ni Ni Si Si Si Si Si Si Si Si Si Si Si Si Si Si Si Si Si Si Si Si Si Si Si Si Si Si Si Si Si Si Si Si Si Si Si Si Si Si Si Si Si Si Si Si Si Si Si Si Si Si Si Si Si Si Si Si Si Si Si Si Ni Ni Ni Ni Ni Ni Ni Ni Ni Ni Ni Ni Ni Ni Ni Ni Ni Ni Ni Ni Ni Ni Ni Ni Ni Ni Ni Ni Ni Ni Ni Ni Ni Ni Ni Ni Ni Ni Ni Ni Ni Ni Ni Ni Ni Ni Ni Ni Ni Ni Ni Ni Ni Ni Ni Ni Ni Ni Mg", "lowest_form_A": [[4.61, 3.31, 0.41], [3.81, 0.9, 0.97], [0.95, 5.47, 1.93], [3.74, 2.42, 23.15], [1.02, 3.96, 24.11], [1.82, 0.26, 24.67], [4.61, 9.42, 0.41], [3.81, 7.01, 0.97], [0.95, 11.58, 1.93], [3.74, 8.52, 23.15], [1.02, 10.06, 24.11], [1.82, 6.37, 24.67], [5.26, 5.53, 0.01], [3.11, 4.83, 1.3], [0.39, 1.62, 1.34], [3.17, 4.68, 23.75], [0.33, 1.78, 23.78], [2.47, 2.48, 25.08], [5.26, 11.64, 0.01], [3.11, 10.94, 1.3], [0.39, 7.73, 1.34], [3.17, 10.78, 23.75], [0.33, 7.89, 23.78], [2.47, 8.59, 25.08], [1.9, 3.08, 2.24], [4.67, 1.54, 3.27], [3.73, 5.17, 3.63], [0.96, 3.67, 4.63], [1.88, 1.24, 5.08], [4.65, 5.81, 6.07], [3.7, 3.38, 6.48], [0.98, 1.84, 7.4], [1.89, 5.5, 7.88], [4.62, 4.06, 8.91], [3.77, 1.55, 9.33], [0.97, 6.24, 10.28], [1.67, 3.73, 10.62], [4.72, 2.42, 11.49], [3.76, 6.0, 12.19], [1.03, 2.83, 13.11], [1.75, 5.29, 13.54], [4.54, 0.7, 14.43], [3.67, 3.1, 14.76], [0.9, 4.63, 15.83], [1.79, 0.93, 16.33], [4.61, 2.46, 17.2], [3.69, 4.89, 17.65], [0.9, 0.32, 18.66], [1.84, 2.77, 19.02], [4.62, 4.3, 20.0], [3.72, 0.62, 20.45], [0.93, 2.12, 21.46], [1.87, 4.6, 21.81], [4.67, 0.03, 22.85], [1.89, 9.19, 2.23], [4.67, 7.64, 3.26], [3.73, 11.28, 3.62], [0.95, 9.78, 4.65], [1.86, 7.36, 5.08], [4.66, 11.93, 6.07], [3.73, 9.48, 6.42], [0.96, 7.95, 7.41], [1.86, 11.63, 7.85], [4.62, 10.11, 8.74], [3.71, 7.67, 9.25], [0.96, 12.35, 10.25], [1.85, 9.93, 10.6], [4.74, 8.39, 11.51], [4.92, 10.99, 11.47], [1.04, 8.97, 12.99], [1.79, 11.32, 13.56], [4.64, 6.8, 14.5], [3.68, 9.19, 14.78], [0.87, 10.72, 15.83], [1.82, 7.09, 16.19], [4.58, 8.58, 17.24], [3.69, 11.02, 17.65], [0.9, 6.43, 18.62], [1.84, 8.88, 19.02], [4.63, 10.41, 20.0], [3.71, 6.72, 20.44], [0.92, 8.23, 21.45], [1.87, 10.7, 21.82], [4.66, 6.14, 22.85], [5.23, 3.76, 2.73], [2.46, 0.79, 2.86], [0.35, 5.93, 4.16], [3.14, 2.95, 4.2], [5.23, 1.99, 5.53], [2.46, 5.1, 5.56], [0.39, 4.11, 6.9], [3.16, 1.11, 7.01], [5.28, 0.14, 8.34], [2.46, 3.24, 8.43], [0.32, 2.3, 9.54], [3.11, 5.46, 9.86], [5.25, 4.55, 11.18], [3.06, 3.75, 12.46], [0.38, 0.61, 12.57], [2.34, 1.37, 14.16], [5.18, 4.54, 13.88], [0.31, 2.4, 15.38], [3.11, 5.36, 15.43], [5.2, 0.22, 16.7], [2.43, 3.19, 16.74], [0.32, 4.16, 18.08], [3.12, 1.06, 18.18], [5.22, 2.04, 19.52], [2.42, 5.03, 19.56], [0.34, 6.0, 20.89], [3.12, 2.87, 20.92], [5.23, 3.85, 22.22], [2.43, 0.71, 22.36], [5.23, 9.87, 2.72], [2.46, 6.9, 2.86], [0.36, 12.03, 4.16], [3.14, 9.05, 4.18], [5.25, 8.08, 5.5], [2.46, 11.21, 5.55], [0.33, 10.21, 6.97], [3.14, 7.22, 6.99], [5.24, 6.25, 8.31], [2.46, 9.39, 8.34], [0.43, 8.49, 9.58], [3.2, 11.53, 9.71], [2.49, 7.67, 11.2], [3.17, 9.81, 12.48], [0.27, 6.78, 12.55], [2.46, 7.43, 13.88], [5.19, 10.65, 13.89], [0.32, 8.49, 15.28], [3.1, 11.45, 15.43], [5.19, 6.32, 16.75], [2.41, 9.31, 16.75], [0.32, 10.27, 18.09], [3.09, 7.15, 18.15], [5.21, 8.15, 19.53], [2.43, 11.14, 19.57], [0.33, 12.11, 20.9], [3.12, 8.98, 20.92], [5.23, 9.96, 22.22], [2.43, 6.82, 22.36], [2.98, 0.7, 11.86]], "top_of_the_easiest_route_A": [[4.61, 3.31, 0.41], [3.81, 0.9, 0.97], [0.95, 5.47, 1.93], [3.74, 2.42, 23.15], [1.02, 3.96, 24.11], [1.82, 0.26, 24.67], [4.61, 9.42, 0.41], [3.81, 7.01, 0.97], [0.95, 11.58, 1.93], [3.74, 8.52, 23.15], [1.02, 10.06, 24.11], [1.82, 6.37, 24.67], [5.26, 5.53, 0.01], [3.11, 4.83, 1.3], [0.39, 1.62, 1.34], [3.17, 4.68, 23.75], [0.33, 1.78, 23.78], [2.47, 2.48, 25.08], [5.26, 11.64, 0.01], [3.11, 10.94, 1.3], [0.39, 7.73, 1.34], [3.17, 10.78, 23.75], [0.33, 7.89, 23.78], [2.47, 8.59, 25.08], [1.89, 3.08, 2.24], [4.66, 1.53, 3.28], [3.71, 5.15, 3.62], [0.92, 3.65, 4.65], [1.85, 1.23, 5.12], [4.62, 5.79, 6.05], [3.65, 3.33, 6.46], [0.9, 1.8, 7.51], [1.74, 5.49, 7.8], [4.6, 3.92, 8.7], [3.49, 1.45, 9.49], [0.96, 6.2, 10.21], [2.16, 4.15, 10.69], [4.18, 1.98, 11.81], [3.64, 6.11, 12.4], [0.93, 2.86, 13.05], [1.67, 5.25, 13.59], [4.69, 0.71, 14.47], [3.75, 3.09, 14.84], [0.9, 4.64, 15.86], [1.89, 1.01, 16.18], [4.64, 2.5, 17.23], [3.72, 4.94, 17.63], [0.94, 0.36, 18.62], [1.86, 2.79, 19.02], [4.64, 4.32, 19.99], [3.74, 0.64, 20.44], [0.94, 2.13, 21.45], [1.88, 4.6, 21.81], [4.67, 0.03, 22.85], [1.89, 9.19, 2.23], [4.67, 7.63, 3.27], [3.73, 11.27, 3.63], [0.94, 9.74, 4.62], [1.85, 7.33, 5.11], [4.64, 11.89, 6.09], [3.7, 9.45, 6.42], [0.87, 7.97, 7.51], [1.89, 11.56, 7.83], [4.83, 9.97, 8.99], [3.88, 7.72, 9.18], [1.16, 12.26, 10.21], [1.9, 9.79, 10.54], [4.65, 8.33, 11.37], [3.79, 11.85, 11.96], [0.96, 8.9, 13.0], [1.84, 11.4, 13.45], [4.69, 6.83, 14.5], [3.66, 9.2, 14.8], [0.98, 10.77, 15.81], [1.87, 7.09, 16.23], [4.63, 8.61, 17.23], [3.72, 11.05, 17.63], [0.94, 6.46, 18.64], [1.86, 8.9, 19.02], [4.64, 10.43, 20.0], [3.74, 6.74, 20.44], [0.94, 8.24, 21.46], [1.88, 10.71, 21.81], [4.68, 6.14, 22.84], [5.22, 3.75, 2.72], [2.46, 0.78, 2.88], [0.34, 5.92, 4.16], [3.12, 2.93, 4.2], [5.22, 1.95, 5.54], [2.42, 5.08, 5.55], [0.31, 4.01, 6.98], [3.12, 1.09, 7.01], [5.18, 0.15, 8.35], [2.41, 3.21, 8.45], [3.2, 5.59, 9.48], [1.37, 2.18, 10.85], [3.1, 3.76, 12.7], [0.31, 0.6, 12.49], [2.55, 1.38, 13.76], [5.25, 4.58, 13.91], [0.35, 2.42, 15.32], [3.13, 5.38, 15.39], [5.24, 0.25, 16.74], [2.45, 3.22, 16.75], [0.35, 4.2, 18.1], [3.14, 1.08, 18.15], [5.24, 2.07, 19.52], [2.45, 5.05, 19.56], [0.35, 6.02, 20.9], [3.14, 2.89, 20.92], [5.24, 3.86, 22.22], [2.44, 0.72, 22.35], [5.22, 9.86, 2.73], [2.46, 6.89, 2.87], [0.34, 12.01, 4.16], [3.13, 9.03, 4.18], [5.22, 8.05, 5.52], [2.45, 11.18, 5.54], [0.35, 10.19, 6.84], [3.1, 7.16, 7.04], [5.32, 6.14, 8.32], [2.46, 9.33, 8.32], [0.21, 8.39, 9.79], [3.24, 11.39, 9.69], [2.46, 7.63, 11.15], [5.46, 10.47, 11.24], [3.14, 9.72, 12.51], [0.34, 6.73, 12.5], [2.45, 7.43, 13.9], [5.13, 10.66, 13.9], [0.39, 8.52, 15.34], [3.15, 11.51, 15.38], [5.25, 6.35, 16.71], [2.45, 9.34, 16.77], [0.36, 10.31, 18.08], [3.14, 7.18, 18.16], [5.24, 8.17, 19.52], [2.45, 11.16, 19.55], [0.35, 12.13, 20.88], [3.14, 9.0, 20.92], [5.24, 9.96, 22.22], [2.44, 6.82, 22.35], [5.08, 4.41, 11.23]]}, "notes_on_the_results": {"doubts": ["For Mg in place of Ni, with one Ni vacancy, at the boundary: its lowest form has an atom on another element's site, and might come apart. Such forms weren't sought systematically, so other cells may have one that was missed. In r²SCAN, at the relaxations' settings, it lies 0.45 eV under the lowest relaxed form with none, from which its barriers would be that much lower.", "For Mg in place of Ni, with one Ni vacancy, at the boundary: its route along [001] passes a form with an atom on another element's site, and such routes weren't sought systematically.", "For Mg in place of Ni, with one Ni vacancy, at the boundary: its route along [1-10] passes a form with an atom on another element's site, and such routes weren't sought systematically.", "For Mg in place of Ni, with one Ni vacancy, in the perfect crystal: its route in any direction passes a form with an atom on another element's site, and such routes weren't sought systematically."]}, "run_times": ["search for forms and paths on the learned potential PET-MAD (143 atoms): 8,172 s on 16 vCPUs (AMD EPYC).", "r²SCAN relaxations of forms, paths and saddles in the DFT code, 11 runs (143 atoms): 14 to 156 s each on one H100.", "force constants on the learned potential PET-MAD, from which DFT's optimiser starts, 8 runs (143 atoms): 41 to 324 s each on 8 vCPUs (AMD EPYC, Intel Xeon).", "search for forms and paths on the learned potential PET-MAD, 15 runs (95 to 143 atoms): 3 to 1,722 s each on 8 vCPUs (AMD EPYC, Intel Xeon).", "r²SCAN single point, with a search for lower electronic states, in the DFT code, 9 runs (143 atoms): 37 to 49 s each on one H100.", "PBEsol stresses of the perfect crystal, for its lattice, in the DFT code (8 atoms): 54 s on 16 vCPUs (AMD EPYC).", "PBEsol single point, with a search for lower electronic states, in the DFT code, 2 runs (143 atoms): 20 to 25 s each on one H100.", "RPBE stresses of the perfect crystal, for its lattice, in the DFT code (8 atoms): 49 s on 16 vCPUs (AMD EPYC).", "RPBE single point, with a search for lower electronic states, in the DFT code, 2 runs (143 atoms): 24 to 28 s each on one H100.", "r²SCAN single point, with a search for lower electronic states, in the DFT code (144 atoms): 32 s on one H200.", "PBEsol single point, with a search for lower electronic states, in the DFT code (144 atoms): 21 s on one H200.", "RPBE single point, with a search for lower electronic states, in the DFT code (144 atoms): 19 s on one H200.", "r²SCAN relaxations of forms, paths and saddles in the DFT code, 24 runs (95 atoms): 155 to 1,347 s each on 8 vCPUs (AMD EPYC 9755).", "r²SCAN single point, with a search for lower electronic states, in the DFT code, 12 runs (95 to 96 atoms): 413 to 746 s each on 8 vCPUs (AMD EPYC, AMD EPYC 9755).", "PBEsol single point, with a search for lower electronic states, in the DFT code, 5 runs (95 to 96 atoms): 172 to 321 s each on 8 vCPUs (AMD EPYC, AMD EPYC 9755).", "RPBE single point, with a search for lower electronic states, in the DFT code, 5 runs (95 to 96 atoms): 156 to 367 s each on 8 vCPUs (AMD EPYC, AMD EPYC 9755)."]}